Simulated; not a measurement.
{"subject": "Segregation of In to the Σ5 (001) twist boundary of Rh (fcc)", "series": ["Guests at the Σ5 (001) twist boundary of Rh (fcc), in which the guest changes", "In at the grain boundaries of Rh (fcc), in which the boundary changes", "In at the Σ5 (001) twist boundary of fcc metals, in which the host changes"], "method": "Plane-wave PAW r²SCAN, at a cutoff of 450 eV, with no spin–orbit coupling, zero-point energy or entropy. The periodic cell has 150 sites and one guest for every 0.72 nm² of the boundary, 8.5 Å from its images. Its size is fixed, and its second boundary, whose atoms are held, is 13.6 Å away. The learned potential PET-MAD proposed forms at the boundary from 35 starts. r²SCAN relaxed 7 of those forms, mostly the likeliest to be lowest. The perfect crystal, in a cell of 108 sites, was searched likewise. The starts had the guest both on sites and in holes, and an atom that it replaces goes to the perfect crystal. The boundary has more symmetry than the whole cell, so some of the forms that were relaxed may be near copies. Only the lowest of any that match is listed. A guest beside a vacancy wasn't tried, and a large one may lie lower there. Relaxations ran to 0.015 eV/Å, looser than the program's default, on 5 k-points with a Gaussian smearing of 0.25 eV. Each energy is a single point on 27 k-points, at a smearing of 0.15 eV, with a search for lower electronic states, extrapolated to no smearing. In those the program solves a few k-points and interpolates to the rest, which isn't its default, and the search's trials take a coarser mesh. The other cells' meshes are about as dense. The other methods are such single points on r²SCAN's lowest structures, scaled to their own volume of Rh: PBEsol (360 eV, lengths × 0.9943) and RPBE (360 eV, lengths × 1.0142). Neighbours are an element's atoms up to 1.25 times as far as its nearest. A segregation energy is a form's energy less that of the guest's lowest form in the perfect crystal, so a negative one means that the boundary binds it. Whether the guest would dissolve or precipitate isn't tested.", "known_errors": "In our tests on 14 cases in metals, twice the area moved the lowest segregation energy by 0.04 eV on average (6% of the mean size, and at most 0.20 eV), and the change in the work of separation by 0.05 eV on average (5% of the mean size, and at most 0.39 eV). Harder searches on other potentials found a form over 0.05 eV lower, in the bulk or at the boundary, in none of 40 random cases, and on the faces in 1 of 40.", "lab_check": "This sort missed its lab check, of segregation energies in metals. Differences between guests' enthalpies in one metal were off by 0.43 eV, or 139% of their measured size. The median of three of our higher-energy boundaries stood for a polycrystal. Ours is the lowest site's energy at 0 K, while a measurement is made hot, and averages over many sites.", "clean_boundary": {"method": "r²SCAN", "crystal": "fcc", "sigma": 5, "disorientation_deg": 36.87, "energy_J_m2": 1.203, "excess_volume_A": 0.25, "work_of_separation_J_m2": 4.09, "roomiest_hole_radius_A": 2.0, "roomiest_hole_radius_in_the_bulk_A": 1.9, "repeat_in_coincidence_cells": 1, "found_by": "A search of 1,241 trials on interatomic potentials, ranked by the learned PET-MAD, varied the grains' slide, the boundary's number of atoms and its repeat, at the crystal's composition. r²SCAN relaxed the lowest candidates, and this is the lowest of those that ended soundly, or the simplest that ties with it. Another form lies within 3% of its energy."}, "in_the_perfect_crystal": [{"form": "in place of Rh", "r²SCAN": {"site_without_the_guest": {"neighbours": "12 Rh at a mean 2.69 Å", "Voronoi_volume_A3": 13.7}, "guest_to_neighbours_A": {"Rh": [2.74, 2.74, 2.74, 2.74, 2.74, 2.74, 2.74, 2.74, 2.74, 2.74, 2.74, 2.74]}, "guest_Voronoi_volume_A3": 14.5, "largest_move_of_the_host_A": 0.05, "guest_Bader_charge_e": 0.82}}], "at_the_boundary": [{"form": "in place of Rh, 0.9 Å from the plane (the roomiest site)", "r²SCAN": {"site_without_the_guest": {"neighbours": "12 Rh at a mean 2.77 Å", "Voronoi_volume_A3": 15.3}, "guest_to_neighbours_A": {"Rh": [2.79, 2.79, 2.79, 2.79, 2.8, 2.8, 2.81, 2.81, 2.84, 2.84, 2.84, 2.84]}, "guest_Voronoi_volume_A3": 16.1, "largest_move_of_the_host_A": 0.07, "guest_Bader_charge_e": 0.79, "segregation_energy_eV": -0.66}}, {"form": "in place of Rh, 1.1 Å from the plane", "r²SCAN": {"site_without_the_guest": {"neighbours": "10 Rh at a mean 2.66 Å", "Voronoi_volume_A3": 14.5}, "guest_to_neighbours_A": {"Rh": [2.54, 2.7, 2.72, 2.74, 2.75, 2.75, 2.76, 2.76, 2.76, 2.82]}, "guest_Voronoi_volume_A3": 15.8, "largest_move_of_the_host_A": 0.13, "guest_Bader_charge_e": 0.77, "segregation_energy_eV": -0.36}}, {"form": "in place of Rh, 3.0 Å from the plane (the tightest site)", "r²SCAN": {"site_without_the_guest": {"neighbours": "12 Rh at a mean 2.67 Å", "Voronoi_volume_A3": 13.5}, "guest_to_neighbours_A": {"Rh": [2.7, 2.7, 2.71, 2.71, 2.72, 2.72, 2.72, 2.72, 2.74, 2.74, 2.74, 2.74]}, "guest_Voronoi_volume_A3": 14.3, "largest_move_of_the_host_A": 0.06, "guest_Bader_charge_e": 0.82, "segregation_energy_eV": 0.12}}], "lowest_form": {"segregation_energy_eV": {"r²SCAN": -0.66, "PBEsol": -0.72, "RPBE": -0.64}, "agreement": "The methods agree on the sign. In r²SCAN, PBEsol and RPBE the boundary binds the guest. They span 0.08 eV, or 11% of the largest."}, "cohesion": {"method": "The cell is parted at the weakest cut that was found for the clean boundary (others may be as weak) by 13 Å of vacuum, with a dipole correction, and relaxed. The change in the work of separation is the guest's energy on the faces less that in its lowest form at the boundary (Rice and Wang's measure), so a positive one strengthens it and a negative one embrittles it. This is ideal brittle parting, with no plasticity, and it matters only as far as the guest gathers there. r²SCAN relaxed 1 of the potential's forms on the faces.", "lab_check": "This sort passed its lab check, of the sign of a guest's effect on cohesion in metals. Most of those measurements are loose, and the size of the change is unchecked.", "with_the_guest_in_its_lowest_form_on_or_just_under_either_face": {"form": "in place of Rh, 0.5 Å beyond the outermost plane of a face", "r²SCAN": {"site_without_the_guest": {"neighbours": "8 Rh at a mean 2.66 Å"}, "guest_off_that_site_A": 0.46, "guest_to_neighbours_A": {"Rh": [2.77, 2.77, 2.77, 2.77, 2.94, 2.94, 2.94, 2.94]}, "largest_move_of_the_host_A": 0.06, "guest_Bader_charge_e": 0.56, "change_in_work_function_eV": -0.12, "segregation_energy_eV": -1.45}, "change_in_work_of_separation_eV_per_guest": {"r²SCAN": -0.79, "PBEsol": -0.86, "RPBE": -0.7}, "at_this_coverage": {"r²SCAN": {"J_m2": -0.18, "percent_of_the_clean_work": -4.3}}, "agreement": "The methods agree on the sign. In r²SCAN, PBEsol and RPBE it lowers the work of separation of the boundary. They span 0.16 eV, or 19% of the largest."}, "with_the_guest_left_where_that_cut_finds_it": "the same form"}, "structure": {"about": "The lowest form at the boundary, relaxed in r²SCAN, in Å, from the guest outwards. The boundary is normal to z.", "cell": [[6.009, 6.009, 0.0], [-6.009, 6.009, 0.0], [-1.795, 2.99, 29.013]], "atoms": "In 0.00 0.00 0.00; Rh -2.49 1.24 0.25; Rh 1.24 2.49 0.25; Rh 2.49 -1.24 0.25; Rh -1.24 -2.49 0.25; Rh -0.60 -1.80 -2.06; Rh 1.80 -0.59 -2.06; Rh 0.59 1.81 -2.06; Rh -1.81 0.60 -2.06; Rh -0.60 1.80 2.11; Rh -1.80 -0.61 2.11; Rh 0.61 -1.80 2.11; Rh 1.81 0.60 2.11; Rh -1.19 3.57 0.27; Rh -3.57 -1.19 0.27; Rh 3.57 1.19 0.27; Rh 1.19 -3.57 0.27; Rh 0.00 0.01 -3.90; Rh 0.00 0.00 4.01; Rh 3.00 -3.00 -1.79; Rh -3.01 -3.00 -1.79; Rh 1.21 -2.40 -3.86; Rh 2.41 1.22 -3.86; Rh -2.41 -1.21 -3.86; Rh -1.22 2.42 -3.86; Rh 0.58 -4.22 -2.03; Rh 4.22 0.59 -2.03; Rh -4.23 -0.58 -2.03; Rh -0.59 4.23 -2.03; Rh -3.00 3.00 2.13; Rh 0.61 4.22 2.10; Rh -4.22 0.60 2.10; Rh 3.01 3.00 2.13; Rh 4.22 -0.61 2.10; Rh -0.60 -4.22 2.10; Rh -2.40 1.19 4.01; Rh 1.19 2.40 4.01; Rh -1.19 -2.40 4.01; Rh 2.40 -1.19 4.01; Rh -1.21 -3.60 -3.87; Rh 3.61 -1.21 -3.87; Rh -3.61 1.22 -3.87; Rh 1.21 3.62 -3.87; Rh -1.20 3.62 4.01; Rh 3.62 1.20 4.01; Rh 1.20 -3.62 4.01; Rh -3.62 -1.20 4.01; Rh 0.00 6.01 0.02; Rh 1.81 -0.60 -5.77; Rh -1.81 0.61 -5.77; Rh 0.60 1.82 -5.77; Rh -0.61 -1.81 -5.78; Rh -0.61 1.80 5.90; Rh 1.80 0.60 5.90; Rh -1.80 -0.61 5.90; Rh 0.61 -1.81 5.91; Rh 0.00 -6.00 -3.89; Rh 0.60 -4.20 -5.77; Rh 4.20 0.61 -5.77; Rh 3.00 -3.00 -5.77; Rh -4.21 -0.60 -5.77; Rh -3.01 -3.00 -5.77; Rh -0.61 4.21 -5.78; Rh 0.00 6.01 4.02; Rh -4.21 0.61 5.91; Rh -3.00 3.00 5.91; Rh 3.01 3.00 5.91; Rh -0.61 -4.21 5.91; Rh 4.21 -0.61 5.91; Rh 0.61 4.21 5.91; Rh 0.00 0.01 -7.67; Rh 0.00 0.00 7.80; Rh 2.40 1.21 -7.67; Rh -2.40 -1.19 -7.67; Rh 1.20 -2.40 -7.67; Rh -1.21 2.40 -7.67; Rh -2.40 1.20 7.80; Rh 2.40 -1.20 7.80; Rh 1.21 2.40 7.81; Rh -1.20 -2.41 7.81; Rh 3.61 -1.19 -7.67; Rh -1.21 -3.60 -7.67; Rh 1.20 3.61 -7.67; Rh -1.20 3.60 7.81; Rh 3.61 1.20 7.80; Rh -3.60 -1.20 7.81; Rh 2.40 -4.80 -7.67; Rh -4.80 2.40 7.81; Rh 0.00 -6.00 -7.68; Rh -0.60 -1.80 -9.57; Rh 1.80 -0.60 -9.57; Rh -1.80 0.60 -9.57; Rh 0.59 1.81 -9.57; Rh -0.01 6.01 7.80; Rh -1.80 -0.61 9.70; Rh 0.60 -1.80 9.70; Rh 1.80 0.60 9.70; Rh -0.59 1.80 9.70; Rh 3.00 -2.99 -9.57; Rh -3.01 -2.99 -9.56; Rh 0.59 -4.20 -9.57; Rh -4.21 -0.60 -9.57; Rh 4.21 0.60 -9.57; Rh 0.60 4.21 9.70; Rh -0.59 -4.21 9.70; Rh 3.00 3.01 9.70; Rh -4.21 0.60 9.70; Rh -3.01 3.01 9.70; Rh 5.41 -1.80 -9.57; Rh -1.80 5.40 9.70; Rh -0.01 -0.01 -11.48; Rh 0.00 -0.01 11.61; Rh 2.40 1.21 -11.44; Rh 1.19 -2.40 -11.48; Rh -2.40 -1.20 -11.48; Rh -1.20 2.42 -11.48; Rh -2.40 1.20 11.57; Rh -1.19 -2.40 11.61; Rh 2.39 -1.21 11.61; Rh 1.20 2.42 11.61; Rh -1.20 -3.59 -11.48; Rh 1.19 3.61 -11.48; Rh 3.61 -1.20 -11.48; Rh 3.61 1.20 11.57; Rh -1.19 3.61 11.61; Rh -3.62 -1.21 11.61; Rh 2.40 -4.80 -11.44; Rh -4.81 2.42 11.61; Rh -0.01 -6.02 -11.48; Rh 0.00 5.99 11.61; Rh 0.61 1.79 -13.29; Rh 1.82 -0.58 -13.29; Rh -1.82 0.63 -13.29; Rh -0.62 1.78 13.43; Rh 1.82 0.62 13.43; Rh -1.82 -0.59 13.43; Rh -0.60 -1.80 -13.54; Rh 0.60 -1.80 13.68; Rh -4.19 -0.58 -13.29; Rh 4.19 0.63 -13.29; Rh 2.98 -3.02 -13.29; Rh 0.61 -4.22 -13.29; Rh -3.03 -3.01 -13.29; Rh -2.98 2.99 13.42; Rh -4.19 0.62 13.43; Rh 3.03 2.99 13.42; Rh -0.62 -4.23 13.43; Rh 0.60 4.20 13.68; Rh -1.82 5.42 13.43; Rh 5.40 -1.80 -13.54"}, "run_times": ["relaxations with the learned potential PET-MAD, which propose the guest's sites, 3 runs (108 to 150 atoms): 130 to 196 s each on 16 vCPUs (AMD EPYC).", "r²SCAN relaxation, 12 runs (108 to 150 atoms): 100 to 804 s each on 8 vCPUs (AMD EPYC, AMD EPYC 9755, Intel Xeon).", "r²SCAN single point, with a search for lower electronic states, in the DFT code, 2 runs (108 to 150 atoms): 33 to 117 s each on one H200.", "r²SCAN single point, with a search for lower electronic states, in the DFT code, 9 runs (108 to 150 atoms): 314 to 4,160 s each on 16 vCPUs (AMD EPYC, Intel Xeon).", "PBEsol stresses of the perfect crystal, for its lattice, in the DFT code (1 atoms): 6 s on 16 vCPUs (AMD EPYC).", "PBEsol single point, with a search for lower electronic states, in the DFT code, 2 runs (108 atoms): 144 to 220 s each on 8 vCPUs (AMD EPYC, Intel Xeon).", "RPBE stresses of the perfect crystal, for its lattice, in the DFT code (1 atoms): 5 s on 16 vCPUs (AMD EPYC).", "RPBE single point, with a search for lower electronic states, in the DFT code, 2 runs (108 atoms): 247 to 508 s each on 8 vCPUs (AMD EPYC, AMD EPYC 9755).", "PBEsol single point, with a search for lower electronic states, in the DFT code (150 atoms): 821 s on 16 vCPUs (AMD EPYC).", "PBEsol single point, with a search for lower electronic states, in the DFT code, 2 runs (150 atoms): 31 to 41 s each on one H200.", "RPBE single point, with a search for lower electronic states, in the DFT code (150 atoms): 723 s on 16 vCPUs (AMD EPYC).", "RPBE single point, with a search for lower electronic states, in the DFT code, 2 runs (150 atoms): 27 to 40 s each on one H200.", "r²SCAN relaxation (150 atoms): 25 s on one H200.", "r²SCAN relaxation, 2 runs (150 atoms): 390 to 451 s each on 16 vCPUs (AMD EPYC).", "r²SCAN single point, with a search for lower electronic states, in the DFT code, in which at least one calculation stopped for want of memory: 244 s on 16 vCPUs (AMD EPYC).", "r²SCAN single point, with a search for lower electronic states, in the DFT code (150 atoms): 122 s on one H100.", "PBEsol single point, with a search for lower electronic states, in the DFT code (150 atoms): 44 s on one H100.", "RPBE single point, with a search for lower electronic states, in the DFT code (150 atoms): 44 s on one H100."]}